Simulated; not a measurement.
{"material": "Pm-3m ZrRu(110) on F-43m BP(110)", "family": "metals on semiconductors and insulators", "design": {"substrate": "BP", "film": "ZrRu", "fit": 1}, "method": "One abrupt interface between two stoichiometric slabs in vacuum, at 0 K, with the film strained to the substrate. Indices are on the axes of each space group's standard setting. Each crystal was relaxed beforehand in r²SCAN+rVV10 in VASP. The learned potential PET-MAD ranked its faces and endings, and with D3 chose the arrangement, and but for magnetic metals and some other magnets set the film's thinning and inner displacements and each slab's far face, which DFT holds as they are. r²SCAN+rVV10 in our DFT code (PAW, 480 eV, dipole correction) relaxed up to 6 Å on each side of the interface, and the same atoms of each slab alone, for up to three pairs of endings. The values are those of the pair with the highest work of separation less the cost of its two cuts, which is the potential's less what the bare slabs gain in DFT. Band edges are those of the unstrained bulk crystals in HSE06, plus any spin–orbit shift from r²SCAN in VASP, lined up by the atoms' potentials in each slab's middle, and followed to the interface along any field there.", "check_against_measurements": {"summary": "The barriers were compared with published measurements on 249 pairs, whatever face was measured and with a pair's two barriers related by its measured gap, and were 0.45 eV off for electrons and 0.53 for holes (root mean square), with the largest misses on wide gaps. Their differences between two substrates under one metal beat predicting none, though for electrons only narrowly without the gaps of over 5 eV, but those between two metals on one substrate didn't: they were 0.44 eV off against 0.38, though 70% of those measured at 0.2 eV or more had the right sign. The works were compared with those of 62 pairs, mostly from liquid drops on ceramics or glass and then raised by 28% (the median by which the solid metals' calculated surface energies exceed their liquids' measured surface tensions), and were 0.76 J/m² too high on average, most of all on nitrides, SiC and diamond, and their differences were worse than predicting none (1.04 against 0.54 J/m²). The dipole is unchecked. Where two metals' barriers were calculated to differ by 0.65 eV or more, the measured difference was typically a third of that, so a ranking of metals is the calculation's, and may not hold in real contacts. The 25 electron barriers that were calculated at 0.6 eV or less, with 1.5 eV or more for holes, were 0.5 eV too low on average. About a fifth of the library was added after this comparison: most of its magnets, ordered alloys and semimetals, every crystal of over 24 atoms, and those with Pr, Nd or a noble gas. Eleven electron barriers with those metals, seven of them Cr's, were then 0.77 eV off, or 0.43 without Cr on BN, which was 2.2 eV too low. Three more were stopped unfinished.", "properties": {"electron barrier": {"bar": "missed, with an error in a change of substrate of 0.63 eV, against a bar of 0.40 and 1.31 for predicting no change", "least_change_taken_as_resolved": "0.65 eV"}, "hole barrier": {"bar": "missed, with an error in a change of substrate of 0.80 eV, against a bar of 0.40 and 1.71 for predicting no change", "least_change_taken_as_resolved": "0.8 eV"}}, "failed": {"a barrier's change between two metals on one substrate": "an error of 0.44 eV, against a bar of 0.40 and 0.38 for predicting no change", "work of separation": "an error in a change of 1.04 J/m², against a bar of 0.45 and 0.54 for predicting no change"}}, "known_limit": "Against measurements of liquid metals on crystals with a gap, this method's works of separation did worse than predicting no change. They are those of ideal, clean faces, and can be many times the measured ones, above all on diamond, SiC and nitrides. Our DFT code often warns that a k-mesh, which is shifted off Γ, lacks the crystal's symmetry. For 107 bulk crystals with that warning, the HSE06 gaps were within 0.1 eV of VASP's. Its effect on the slabs is untested.", "warnings": ["Nothing tests how far the two crystals would react in time, or whether this interface could be grown. Other faces, endings or oxygen contents can give very different values."], "substrate": {"formula": "BP", "space_group": "F-43m", "lattice_lengths_A": [4.527, 4.527, 4.527], "face": "(110)", "cells_in_the_ending": 1, "outer_planes_before_relaxing": "BP, BP at 1.6 Å", "on_the_relaxed_bare_face": "each element's outermost atom lies at a depth of 0.0 Å for P and 0.5 Å for B", "hse06_gap_eV": 1.95, "r2scan_rvv10_gap_without_spin_orbit_coupling_eV": 1.38, "spin_orbit_coupling_included": false, "bare_ionisation_energy_eV": 6.09, "bare_electron_affinity_eV": 4.14}, "film": {"formula": "ZrRu", "space_group": "Pm-3m", "lattice_lengths_A": [3.254, 3.254, 3.254], "face": "(110)", "cells_in_the_ending": 1, "outer_planes_before_relaxing": "ZrRu, ZrRu at 2.3 Å", "on_the_relaxed_bare_face": "each element's outermost atom lies at a depth of 0.0 Å for Zr and 0.2 Å for Ru", "note": "The lattice lengths are the unstrained crystal's, and the bare levels the strained film's.", "bare_work_function_eV": 4.36}, "fit": "1 cell of ZrRu(110) on 1 of BP(110), with [001] along [1-10], in 14.5 Å² and 38 atoms; the film is strained by −1.6% and −1.6% in the plane and +1.5% along its normal", "values": {"electron_barrier_eV": 0.81, "hole_barrier_eV": 1.14, "work_of_separation_J_per_m2": 3.74, "shortest_distance_across_A": 2.28, "interface_dipole_eV": -0.59}, "standard_errors": {}, "definitions": {"electron_barrier_eV": "The substrate's conduction edge less the Fermi level.", "hole_barrier_eV": "The Fermi level less the substrate's valence edge.", "work_of_separation_J_per_m2": "The energy to part the interface into two relaxed slabs, with the film still strained.", "shortest_distance_across_A": "The shortest distance between an atom of the substrate and one of the film.", "interface_dipole_eV": "How far joining raises the film's levels against the substrate's, from where a common vacuum level puts them."}, "search": ["the learned potential PET-MAD, with D3's dispersion, relaxed 32 placings, and has a work of separation of 4.19 J/m² for this one", "BP ends, before relaxing and in one cell of its face, in BP, BP at 1.6 Å", "ZrRu ends, before relaxing and in one cell of its face, in ZrRu, ZrRu at 2.3 Å"], "other_endings": [], "bonding": "shortest distance across 2.28 Å (Ru–B, the film's atom first); contacts within 1.17 times their covalent radii and 0.7 Å of both atoms' shortest: Ru–B 6.9 per nm² at 2.28 Å, Ru–P 13.8 per nm² at 2.55–2.56 Å, Zr–B 13.8 per nm² at 2.73–2.74 Å, Zr–P 13.8 per nm² at 2.81–2.96 Å", "structure": {"cell_A": [[3.201, 0.0, 0.0], [0.0, 4.527, 0.0], [0.0, 0.0, 46.08]], "symbols": "B P B P B P B P B P B P B P B P B P B P B P B P B P B P Zr Ru Zr Ru Zr Ru Zr Ru Zr Ru", "substrate_atoms": 28, "positions_from_the_learned_potential_A": [[1.6, 2.03, 7.43], [0.0, 1.09, 6.96], [0.0, 0.0, 8.68], [1.6, 3.43, 8.7], [1.6, 2.26, 10.31], [0.0, 1.13, 10.3], [0.0, 0.0, 11.9], [1.6, 3.4, 11.9], [1.6, 2.26, 13.5], [0.0, 1.13, 13.5], [0.0, 0.0, 15.1], [1.6, 3.4, 15.1], [1.6, 2.26, 16.7], [0.0, 1.13, 16.7], [0.0, 0.0, 18.31], [1.6, 3.4, 18.31], [1.6, 2.26, 19.91], [0.0, 1.13, 19.91], [0.0, 0.0, 21.51], [1.6, 3.4, 21.51], [1.6, 2.26, 23.1], [3.2, 1.13, 23.11], [3.2, 4.52, 24.7], [1.6, 3.4, 24.7], [1.6, 2.25, 26.28], [3.2, 1.14, 26.3], [0.0, 4.53, 27.83], [1.6, 3.4, 27.87], [1.6, 1.19, 39.12], [3.2, 3.45, 38.85], [1.6, 3.46, 36.75], [3.19, 1.19, 36.73], [1.59, 1.19, 34.38], [3.19, 3.46, 34.38], [1.59, 3.45, 32.08], [3.19, 1.19, 31.98], [1.59, 1.2, 29.57], [3.19, 3.44, 29.84]], "relaxed_positions_A": [[1.6, 2.03, 7.43], [0.0, 1.09, 6.96], [0.0, 0.0, 8.68], [1.6, 3.43, 8.7], [1.6, 2.26, 10.31], [0.0, 1.13, 10.3], [0.0, 0.0, 11.9], [1.6, 3.4, 11.9], [1.6, 2.26, 13.5], [0.0, 1.13, 13.5], [0.0, 0.0, 15.1], [1.6, 3.4, 15.1], [1.6, 2.26, 16.7], [0.0, 1.13, 16.7], [0.0, 0.0, 18.31], [1.6, 3.4, 18.31], [1.6, 2.26, 19.91], [0.0, 1.13, 19.91], [0.0, 0.0, 21.51], [1.6, 3.4, 21.51], [1.6, 2.26, 23.11], [3.2, 1.13, 23.11], [3.2, 4.52, 24.71], [1.6, 3.4, 24.71], [1.6, 2.23, 26.29], [3.2, 1.13, 26.32], [-0.0, 4.49, 27.84], [1.6, 3.39, 27.88], [1.6, 1.21, 39.16], [3.2, 3.47, 38.89], [1.6, 3.47, 36.79], [3.19, 1.21, 36.77], [1.59, 1.21, 34.42], [3.19, 3.47, 34.42], [1.59, 3.48, 32.13], [3.19, 1.21, 32.04], [1.59, 1.22, 29.67], [3.19, 3.45, 29.86]], "largest_force_eV_per_A": 0.069}, "run_times": ["structure search with the learned potential PET-MAD and D3 (38 atoms): 110 s on 16 vCPUs (AMD EPYC).", "r²SCAN+rVV10 potentials and edges of a bulk crystal in our DFT code (2 atoms): 6 s on 16 vCPUs (Intel Xeon).", "HSE06 band edges of a bulk crystal in our DFT code (2 atoms): 7 s on 16 vCPUs (Intel Xeon).", "r²SCAN+rVV10 relaxation of a slab in our DFT code, 3 runs (10 to 38 atoms): 19 to 63 s each on 16 vCPUs (AMD EPYC).", "r²SCAN+rVV10 single point of a slab in our DFT code, 3 runs (10 to 38 atoms): 13 to 133 s each on 16 vCPUs (Intel Xeon)."]}